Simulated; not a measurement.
{"formula": "Ba2LaGaS5", "space_group": "P-1", "property": "Bader charges", "method": {"name": "r²SCAN+rVV10, with Bader's analysis of the density", "program": "our DFT code", "known_error": "In our tests on over 100 crystals, our DFT code's and VASP's mean charges of an element differed by 0.01 e in the median, and by about 0.3 e at most, in perchlorates, where our DFT code's match a calculation with all the electrons."}, "notes": ["Sites are numbered by element in the order of the structure's list, and are given only where an element's atoms differ by 0.05 e or more.", "A Bader charge is not an oxidation state: in a salt it's usually smaller, and in an alloy it also counts how the atoms share the space.", "Our own script averages the atoms' charges, and gives any maximum of the density on a bond between two like atoms of a non-metal or metalloid to those atoms.", "The remaining notes are on the crystal's structure and ground state.", "The gap in r²SCAN+rVV10 is typically 20 to 30% too narrow, by our tests."], "structure": {"cell": {"a": 7.063, "b": 8.651, "c": 9.284, "alpha": 104.33, "beta": 102.83, "gamma": 108.19}, "sites": [["Ba", "2i", 0.1314, 0.4761, 0.2994], ["Ba", "2i", 0.1744, 0.9946, 0.3028], ["La", "2i", 0.4925, 0.2317, 0.9945], ["Ga", "2i", 0.3006, 0.3681, 0.6823], ["S", "2i", -0.0093, 0.2366, 0.4912], ["S", "2i", 0.1952, 0.9045, 0.9482], ["S", "2i", 0.2, 0.4014, 0.9094], ["S", "2i", 0.4788, 0.6383, 0.6822], ["S", "2i", 0.4893, 0.1959, 0.6761]], "relaxed_in": "r²SCAN+rVV10", "starting_structure": "a guess, made by putting other elements into another crystal's structure, and relaxing or resizing it with learned potentials"}, "values": {"mean_charges_e": {"Ba": 1.51, "La": 1.91, "Ga": 1.23, "S": -1.23}, "charges_of_unlike_sites_e": {"S1": -1.17, "S2": -1.33, "S3": -1.24, "S4": -1.21, "S5": -1.21}, "mean_basin_volumes_Å3": {"Ba": 26.7, "La": 21.2, "Ga": 12.0, "S": 32.0}}, "ground_state": {"method": "r²SCAN+rVV10", "program": "our DFT code", "energy_above_hull_meV_per_atom": 12, "magnetic_order": "none"}, "notes_on_the_results": {"notes": ["The remaining notes are on the crystal's structure and ground state.", "The crystal lies 12 meV per atom above another structure of this formula, one from our own calculations in space group Ima2."]}, "run_times": {"this_property": ["Our DFT code, r²SCAN+rVV10 single point with Bader charges (18 atoms, 80 k-points): 22 s on 16 vCPUs (AMD EPYC)."]}}